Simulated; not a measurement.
{"formula": "AgAlSiSe4", "space_group": "I-4", "property": "lattice thermal conductivity", "of": {"temperature_K": 300}, "method": {"name": "the phonons' Boltzmann equation with three-phonon, four-phonon and isotope scattering, and wave-like tunnelling between branches, on forces from r²SCAN+rVV10", "program": "The DFT code, phono3py 4.13 and FourPhonon 1.3, with our own scripts for the force constants", "known_error": "In our test of r²SCAN near 300 K on 44 crystals that are bonded in three dimensions, it lay typically 13% above single crystals' measured values and 50% above polycrystals', and one in ten was off by a factor of 2."}, "notes": ["The crystal is taken as perfectly ordered, and any mixing of its elements on one kind of site, as in a solid solution, would usually lower the conductivity, and greatly if their masses differ widely.", "The conductivity is a mean over directions, for the perfect lattice as it is at 0 K, whether or not that survives to this temperature.", "The force constants were fitted to the forces in 206 randomly displaced supercells, with Born charges found by perturbation theory with r²SCAN.", "The strongest bonds set the cubic forces' share, which says little of a loosely held atom.", "The carriers' medians are weighted by the heat that each mode carries, and that of the free path needn't be the product of the other two. These medians follow whichever modes still carry the heat, so more scattering can raise them.", "Branches are counted from the lowest at each wavevector.", "The phonons' mesh has 1,694 wavevectors, and a listed mode's share of the heat is that of all its equivalent wavevectors together. The modes nearest Γ also stand for the longer waves that the mesh misses, so their shares, and those of the lowest frequencies, depend on the mesh.", "Tunnelling between branches is in the conductivity, and is left out of the shares of the heat and of the medians.", "Wavevectors q are in the reciprocal axes of the conventional cell.", "The remaining notes are on the crystal's structure and ground state.", "r²SCAN+rVV10 puts Cu's and Ag's filled d levels too high, so such a compound's gap is typically 0.6 to 1.1 eV too narrow, and can close."], "values": {"conductivity_W_per_m_K": 2.2, "conductivity_by_axis_W_per_m_K": {"a": 2.2, "b": 2.2, "c": 2.1}, "isotopically_pure_conductivity_W_per_m_K": 2.2, "conductivity_in_100_nm_grains_W_per_m_K": 1.3, "frequency_below_which_heat_is_carried_in_100_nm_grains_cm-1": {"50%": 38, "90%": 123}, "percent_of_heat_by_the_lowest_three_branches_in_100_nm_grains": 67, "lattice_thermal_diffusivity_mm2_per_s": 1.4, "isochoric_heat_capacity_MJ_per_m3_K": 1.56, "heat_carriers": {"median_free_path_nm": 52, "median_speed_km_per_s": 1.8, "median_lifetime_ps": 26, "percent_of_heat_capacity_that_carries_half_the_heat": 0.58}, "frequency_below_which_heat_is_carried_cm-1": {"50%": 28, "90%": 94}, "percent_of_heat_by_frequency_cm-1": {"0 to 20": 33, "20 to 40": 38, "40 to 60": 11, "60 to 80": 7, "80 to 100": 2, "100 to 120": 3, "120 to 140": 2, "over 140": 5}, "percent_of_heat_by_branch": {"1": 34, "2": 24, "3": 21, "4": 4, "5": 4, "6": 2, "7 to 21": 10}, "modes_that_carry_the_most_heat": [{"branch": 1, "at": "q = (1/11, 0, 0)", "equivalent_wavevectors": 4, "frequency_cm-1": 11, "speed_km_per_s": 2.2, "lifetime_ps": 180, "percent_of_heat": 4.7}, {"branch": 3, "at": "q = (1/11, 0, 0)", "equivalent_wavevectors": 4, "frequency_cm-1": 19, "speed_km_per_s": 3.5, "lifetime_ps": 65, "percent_of_heat": 4.3}, {"branch": 3, "at": "q = (0, 0, 1/7)", "equivalent_wavevectors": 2, "frequency_cm-1": 16, "speed_km_per_s": 3.4, "lifetime_ps": 140, "percent_of_heat": 3.6}, {"branch": 2, "at": "q = (1/11, 0, 0)", "equivalent_wavevectors": 4, "frequency_cm-1": 13, "speed_km_per_s": 2.4, "lifetime_ps": 110, "percent_of_heat": 3.5}, {"branch": 1, "at": "q = (1/11, 0, 1/7)", "equivalent_wavevectors": 8, "frequency_cm-1": 11, "speed_km_per_s": 1.6, "lifetime_ps": 140, "percent_of_heat": 3.2}, {"branch": 3, "at": "q = (1/11, 0, 1/7)", "equivalent_wavevectors": 8, "frequency_cm-1": 27, "speed_km_per_s": 3.6, "lifetime_ps": 27, "percent_of_heat": 3.0}, {"branch": 1, "at": "q = (1/11, 1/11, 1/7)", "equivalent_wavevectors": 8, "frequency_cm-1": 16, "speed_km_per_s": 2.1, "lifetime_ps": 82, "percent_of_heat": 2.8}, {"branch": 2, "at": "q = (1/11, 0, 1/7)", "equivalent_wavevectors": 8, "frequency_cm-1": 17, "speed_km_per_s": 2.3, "lifetime_ps": 50, "percent_of_heat": 2.4}], "heat_capacity_weighted_anharmonic_linewidth_percent_of_frequency": 2.0, "cubic_forces_at_classical_thermal_displacements_percent_of_harmonic": 18, "four_phonon_percent_of_heat_carrying_phonons_scattering": 14, "tunnelling_percent_of_conductivity": 4}, "structure": {"cell": {"a": 5.766, "c": 10.184}, "sites": [["Ag", "2a", 0, 0, 0], ["Al", "2c", 0, 0.5, 0.25], ["Si", "2b", 0, 0, 0.5], ["Se", "8g", 0.2166, 0.2304, 0.6354]], "relaxed_in": "r²SCAN+rVV10", "starting_structure": "a guess, made by putting other elements into a structure that a learned potential had relaxed, and scaling its cell"}, "ground_state": {"method": "r²SCAN+rVV10", "program": "dft", "energy_above_hull_meV_per_atom": 0, "magnetic_order": "none"}, "notes_on_the_results": {"notes": ["The conductivity would be 16% higher without four-phonon scattering, and unchanged in the relaxation-time approximation.", "Our own correction for the longest sound waves, which phono3py's mesh samples poorly, gives 14% of the conductivity.", "The grains' walls are taken to scatter every phonon. The conductivity in grains includes 0.08 W/(m K) of tunnelling, which was calculated again with the walls' scattering added to the modes' widths.", "Tunnelling isn't calculated again for the mean values without four-phonon scattering and with one isotope of each element, but is held at 0.08 W/(m K).", "By the fitted force constants, the lowest optical mode at Γ is 52 cm⁻¹, moving the atoms mostly perpendicular to c, with 51% of its kinetic energy on Se and 44% on Ag; and the lowest mode of the waves that double the cell, at q = (1/2, 0, 1/2), is 39 cm⁻¹, with 50% of its kinetic energy on Se and 43% on Ag. Under 40 cm⁻¹ the fit can be off by tens of cm⁻¹, and can hide a weak instability. A mode can be low because its atoms are heavy, so these shares needn't show which atom is held most loosely.", "A separate calculation of its harmonic spectrum, by frozen waves, found no imaginary mode at its own wavevectors."]}, "run_times": {"this_property": ["Drawing of randomly displaced supercells: 1 s on 4 vCPUs (Intel Xeon).", "r²SCAN+rVV10 single point, 156 runs: from 5 s (21 atoms, 18 k-points) to 21 s (35 atoms, 16 k-points) on 16 vCPUs (AMD EPYC), summing to 26 min.", "r²SCAN+rVV10 single point, 54 runs: from 10 s (21 atoms, 12 k-points) to 22 s (28 atoms, 9 k-points) on 4 vCPUs (AMD EPYC), summing to 15 min.", "r²SCAN DFPT permittivity and Born charges with their ground state (7 atoms, 5×5×5 k-mesh, further k-points of its own for the field's response): 17 s on 16 vCPUs (AMD EPYC).", "phono3py and FourPhonon, phonon Boltzmann transport with three-phonon scattering and randomly sampled four-phonon processes, after a fit of force constants to given forces (7 atoms, 1,694 three-phonon q-points): 5.2 min on 16 vCPUs (AMD EPYC).", "Together these used 9.3 vCPU-hours."]}}